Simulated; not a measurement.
{"reaction": "ZnCl2 + SiH3N(CH3)2 → Zn(N(CH3)2)Cl + SiH3Cl", "what": "Exchange of ligands in the gas: Cl on Zn changes places with N(CH3)2 on the Si of SiH3N(CH3)2.", "about": "One reaction of two uncharged molecules in the gas. The first is a precursor for atomic layer or chemical vapour deposition, a fragment of one or the product of its earlier exchanges, and the other a co-reactant, etchant, by-product or radical that it may meet. Such reactions run where doses overlap, and are only analogues of those on a surface. The reaction was listed by rule, so the same pair may react faster in another way, and its molecules may never have been made. Each is taken as a monomer, though some, such as BH3 and many of Al's, dimerise. Formulas show which atoms are joined, and no multiple bonds.", "method": {"program": "PySCF 2.15.1, in Gaussian basis sets with density fitting. Elements beyond Kr have scalar-relativistic core potentials, and lighter ones no relativity.", "search": "The learned potential OrbMol-v2 searched each molecule's shapes, conformers and spins. It sought the path from random guesses with the bonds half made, and by drawing the free molecules together, and followed each saddle down on both sides. Isomers of one complex are taken to interconvert freely.", "structures": "The lowest few forms of each molecule and the lowest path's saddles were relaxed in ωB97X-D3(BJ), in def2-TZVP with def2-SVP on C and H. So were that path's intermediates, and the reactants' complex and the deepest one where the potential binds them by over 34 kJ/mol, in one whole spin. That functional also gave the harmonic vibrations (by finite differences), the dipoles, the Mayer bond orders and the Hirshfeld charges, whose free atoms are spherical, spin-restricted Hartree–Fock ones.", "energies": "Single points on those structures in def2-TZVPD, with no counterpoise correction. ωB97M-V is the main method, and each molecule has the spin that is lowest in it. Open shells are unrestricted, and so is a singlet saddle, pair's complex or molecule with a partly filled d shell, where ωB97X-D3(BJ) finds that lower. Those states were tested for stability only in that functional, from which the others start. The d⁰ molecules of Cr, Ru and Os were tested too, unless a doubt says otherwise, but are taken as open shells only where all four functionals prefer that by 8 kJ/mol or more, since exact exchange favours it. Other singlet molecules are restricted and untested. r²SCAN has no exact exchange, and usually puts barriers too low. Spin–orbit coupling is left out, but for the levels of free O, OH and halogen atoms, which are from separate first-order PBE0 runs in our DFT code.", "CCSD(T)": "On restricted Hartree–Fock orbitals with a frozen core, in def2-TZVPP, plus MP2's change on going to def2-QZVPP. It isn't extrapolated to a complete basis. Transition metals' outer s and p shells, and the d shells of Ga to Br and In to I, are correlated in these valence bases with no counterpoise correction, which overbinds their saddles and complexes (by up to 26 kJ/mol, or 39%, in a few tests in MP2).", "thermal_terms": "Ideal gases at 1 bar, of rigid rotors with unscaled harmonic vibrations, each in one conformer. The entropy of modes under about 100 cm⁻¹ is damped by Grimme's formula. All the methods share these terms.", "rates": "Transition-state theory from the free reactants over each saddle, with Eckart's tunnelling. That is in series with their meeting, as hard spheres 5 Å across, and with the products' parting, by detailed balance with such a meeting (or for a single product, with its falling apart at kT/h). They're forward rates, in the limit of high pressure, with any complex in a steady state. An error of 10 kJ/mol changes one eightfold at 300 °C. The shared entropies' error can be tenfold too, and isn't in the spread."}, "known_errors": ["Against measurements on small molecules, ωB97M-V missed three of our five marks. Its reaction enthalpies are off by 7 kJ/mol on average (8%) in 27 cases with no transition metal, which passed, and by 20 (24%) in 14 with one, which missed. Its 16 rates of abstraction are off threefold on average, which passed. Its 12 other rates are off twentyfold, and their changes between like cases by 106%, which missed. The worst are its only two of transition metals: Ti(NMe2)4 with NH3 is ten million times too slow, for no known reason, and Fe(CO)4 with H2, which changes spin, 20,000 times too fast. Its 20 activation energies are off by 7 kJ/mol (42%), which missed. In that order CCSD(T), which lacks that Ti case, is off by 6%, 16%, elevenfold, eightfold and 21%. Four more cases have no calculated rate. Nearly all the rates are of silanes and germanes, and none is of Mo, W, Ru, Rh or Ir, nor of an exchange between centres, a silylation, an addition to an oxo or a transfer of O.", "In 47 random cases with a rate, most of them small, a separate search from other random starts gave one over ten times higher in 1 (2%), by 300,000 times, and over ten times lower in 2.", "DFT refines only the potential's lowest saddle for a stage, unless that fails. "], "molecules": {"ZnCl2": {"spin": "singlet", "reacting_bonds": ["Zn–Cl 2.08 Å, order 1.10"], "charges_e": ["Zn +0.56"], "dipole_D": 0.03, "symmetry_number": 2}, "SiH3N(CH3)2": {"spin": "singlet", "reacting_bonds": ["Si–N 1.72 Å, order 1.11"], "charges_e": ["Si +0.34"], "dipole_D": 1.06, "symmetry_number": 1}, "Zn(N(CH3)2)Cl": {"spin": "singlet", "reacting_bonds": ["Zn–N 1.80 Å, order 1.05"], "charges_e": ["Zn +0.55"], "dipole_D": 2.18, "symmetry_number": 2}, "SiH3Cl": {"spin": "singlet", "reacting_bonds": ["Si–Cl 2.05 Å, order 1.13"], "charges_e": ["Si +0.34"], "dipole_D": 1.34, "symmetry_number": 3}}, "reaction_enthalpy_at_298_K_kJ_mol": {"ωB97M-V": 74.4, "PW6B95-D3(BJ)": 74.1, "PBE0-D3(BJ)": 72.2, "r²SCAN-D4": 68.7, "CCSD(T)": 68.7, "range": "5.7 kJ/mol, 8% of their mean size", "signs": "agree"}, "of_which_zero_point_kJ_mol": -2.6, "reaction_entropy_at_298_K_J_mol_K": 7.1, "ωB97M-V_reaction_free_energy_at_1_bar_kJ_mol": {"100 °C": 72.0, "200 °C": 71.7, "300 °C": 71.5, "400 °C": 71.4}, "paths": [{"whole_spin": "singlet", "tries": 64, "path": "The lowest found. A lower one may exist.", "stages": [{"no_barrier": "On the potential the free products can fall together into the reactants' complex with no barrier. ωB97X-D3(BJ) single points at 22 places on that approach, from +1 to -188 kJ/mol over those molecules in their lowest spins, show none over 4 kJ/mol, though one between two of them wouldn't show, and that functional and basis tend to bind more than ωB97M-V does."}], "lowest_complexes_found": [{"what": "the reactants' complex", "enthalpy_over_the_free_reactants_at_298_K_kJ_mol": {"ωB97M-V": -89.9, "PW6B95-D3(BJ)": -83.3, "PBE0-D3(BJ)": -88.5, "r²SCAN-D4": -92.0, "range": "8.7 kJ/mol, 10% of their mean size", "signs": "agree"}, "entropy_at_298_K_J_mol_K": -157.9, "parting": ["Zn–Cl 2.15 Å, order 0.98", "Si–N 1.79 Å, order 0.90"], "forming": ["Zn–N 2.10 Å, order 0.40", "Si–Cl 3.43 Å, order 0.05"], "charge_on_the_first_reactants_atoms_e": -0.2}]}], "rates": {"no_saddle": "The methods enter only by the reaction's free energy, so their agreement says nothing of the rate's error.", "°C": [100, 200, 300, 400], "log10_rate_constant_cm3_per_molecule_and_s": {"ωB97M-V": [-19.6, -17.3, -15.9, -14.9], "PW6B95-D3(BJ)": [-19.5, -17.3, -15.9, -14.9], "PBE0-D3(BJ)": [-19.3, -17.1, -15.7, -14.7], "r²SCAN-D4": [-18.8, -16.7, -15.4, -14.5], "CCSD(T)": [-18.8, -16.7, -15.4, -14.5], "range": [0.8, 0.6, 0.5, 0.4]}, "ωB97M-V_log10_chance_per_collision": [-10.1, -7.9, -6.5, -5.5], "ωB97M-V_limited_at_300_°C_by": "the products' parting, so this is only a ceiling, and the need to line up can make the real rate far lower"}, "run_times": ["search over shapes, conformers and spins, with the learned potential OrbMol-v2, 4 runs (3 to 13 atoms): 11 to 26 s each on 4 vCPUs (AMD EPYC, Intel Xeon).", "ωB97X-D3(BJ) relaxations and vibrations, and single points in four functionals, in PySCF, 3 runs (3 to 13 atoms): 37 to 245 s each on 4 vCPUs (AMD EPYC, Intel Xeon).", "ωB97X-D3(BJ) relaxations and vibrations, and single points in four functionals, in PySCF (11 atoms): 274 s on 8 vCPUs (AMD EPYC).", "search for a reaction's path, with the learned potential OrbMol-v2 (16 atoms): 492 s on 16 vCPUs (AMD EPYC).", "ωB97X-D3(BJ) single points along a path, in PySCF (16 atoms): 346 s on 8 vCPUs (Intel Xeon).", "ωB97X-D3(BJ) relaxation of a complex, its vibrations, and single points in four functionals, in PySCF (16 atoms): 904 s on 8 vCPUs (AMD EPYC).", "CCSD(T) in a triple-zeta basis, and MP2 in that and a quadruple-zeta one, in PySCF, 2 runs (3 to 5 atoms): 24 to 117 s each on 4 vCPUs (AMD EPYC, Intel Xeon).", "CCSD(T) in a triple-zeta basis, and MP2 in that and a quadruple-zeta one, in PySCF (13 atoms): 349 s on 8 vCPUs (AMD EPYC).", "CCSD(T) in a triple-zeta basis, and MP2 in that and a quadruple-zeta one, in PySCF (11 atoms): 1,014 s on 16 vCPUs (Intel Xeon)."]}